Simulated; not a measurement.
{"subject": "Segregation of Zr to the Σ3 (112)[1-10] symmetric tilt boundary of Mo (bcc)", "series": ["Guests at the Σ3 (112)[1-10] symmetric tilt boundary of Mo (bcc), in which the guest changes", "Zr at the grain boundaries of Mo (bcc), in which the boundary changes", "Zr at the Σ3 (112)[1-10] symmetric tilt boundary of bcc metals, in which the host changes"], "method": "Plane-wave PAW r²SCAN, at a cutoff of 450 eV, with no spin–orbit coupling, zero-point energy or entropy. The periodic cell has 120 sites and one guest for every 0.73 nm² of the boundary, 8.9 Å from its images. Its size is fixed, and its second boundary, whose atoms are held, is 12.9 Å away. The learned potential PET-MAD proposed forms at the boundary from 18 starts. r²SCAN relaxed 3 of those forms, mostly the likeliest to be lowest. The perfect crystal, in a cell of 128 sites, was searched likewise. The starts had the guest both on sites and in holes, and an atom that it replaces goes to the perfect crystal. A guest beside a vacancy wasn't tried, and a large one may lie lower there. Relaxations ran to 0.015 eV/Å, looser than the program's default, on 6 k-points with a Gaussian smearing of 0.25 eV. Each energy is a single point on 30 k-points, at a smearing of 0.15 eV, with a search for lower electronic states, extrapolated to no smearing. In those the program solves a few k-points and interpolates to the rest, which isn't its default, and the search's trials take a coarser mesh. The other cells' meshes are about as dense. The other methods are such single points on r²SCAN's lowest structures, scaled to their own volume of Mo: PBEsol (300 eV, lengths × 0.9932) and RPBE (300 eV, lengths × 1.008). Neighbours are an element's atoms up to 1.25 times as far as its nearest. A segregation energy is a form's energy less that of the guest's lowest form in the perfect crystal, so a negative one means that the boundary binds it. Whether the guest would dissolve or precipitate isn't tested.", "known_errors": "In our tests on 14 cases in metals, twice the area moved the lowest segregation energy by 0.04 eV on average (6% of the mean size, and at most 0.20 eV), and the change in the work of separation by 0.05 eV on average (5% of the mean size, and at most 0.39 eV). Harder searches on other potentials found a form over 0.05 eV lower, in the bulk or at the boundary, in none of 40 random cases, and on the faces in 1 of 40.", "lab_check": "This sort missed its lab check, of segregation energies in metals. Differences between guests' enthalpies in one metal were off by 0.43 eV, or 139% of their measured size. The median of three of our higher-energy boundaries stood for a polycrystal. Ours is the lowest site's energy at 0 K, while a measurement is made hot, and averages over many sites.", "clean_boundary": {"method": "r²SCAN", "crystal": "bcc", "sigma": 3, "disorientation_deg": 60.0, "energy_J_m2": 0.627, "excess_volume_A": 0.07, "work_of_separation_J_m2": 5.64, "roomiest_hole_radius_A": 1.95, "roomiest_hole_radius_in_the_bulk_A": 1.76, "repeat_in_coincidence_cells": 1, "found_by": "A search of 3,682 trials on interatomic potentials, ranked by the learned PET-MAD, varied the grains' slide, the boundary's number of atoms and its repeat, at the crystal's composition. r²SCAN relaxed the lowest candidates, and this is the lowest of those that ended soundly, or the simplest that ties with it."}, "in_the_perfect_crystal": [{"form": "in place of Mo", "r²SCAN": {"site_without_the_guest": {"neighbours": "14 Mo at a mean 2.91 Å", "Voronoi_volume_A3": 15.6}, "guest_to_neighbours_A": {"Mo": [2.78, 2.78, 2.78, 2.78, 2.78, 2.78, 2.78, 2.78, 3.17, 3.17, 3.17, 3.17, 3.17, 3.17]}, "guest_Voronoi_volume_A3": 16.4, "largest_move_of_the_host_A": 0.05, "guest_Bader_charge_e": 1.2}}], "at_the_boundary": [{"form": "in place of Mo, on the plane (the roomiest site)", "such_places_per_nm2": 8.22, "r²SCAN": {"site_without_the_guest": {"neighbours": "14 Mo at a mean 2.94 Å", "Voronoi_volume_A3": 16.2}, "guest_to_neighbours_A": {"Mo": [2.79, 2.81, 2.81, 2.82, 2.83, 2.83, 2.83, 2.83, 3.18, 3.18, 3.18, 3.18, 3.21, 3.22]}, "guest_Voronoi_volume_A3": 17.1, "largest_move_of_the_host_A": 0.09, "guest_Bader_charge_e": 1.23, "segregation_energy_eV": -0.06}}, {"form": "in place of Mo, 1.4 Å from the plane", "such_places_per_nm2": 16.45, "r²SCAN": {"site_without_the_guest": {"neighbours": "13 Mo at a mean 2.89 Å", "Voronoi_volume_A3": 15.9}, "guest_to_neighbours_A": {"Mo": [2.76, 2.77, 2.77, 2.78, 2.82, 2.83, 2.84, 2.85, 3.14, 3.14, 3.16, 3.2, 3.2]}, "guest_Voronoi_volume_A3": 16.9, "largest_move_of_the_host_A": 0.11, "guest_Bader_charge_e": 1.18, "segregation_energy_eV": 0.04}}, {"form": "in place of Mo, 2.6 Å from the plane (the tightest site)", "such_places_per_nm2": 16.45, "r²SCAN": {"site_without_the_guest": {"neighbours": "14 Mo at a mean 2.91 Å", "Voronoi_volume_A3": 15.6}, "guest_to_neighbours_A": {"Mo": [2.76, 2.77, 2.77, 2.78, 2.78, 2.79, 2.8, 2.82, 3.16, 3.16, 3.17, 3.17, 3.19, 3.19]}, "guest_Voronoi_volume_A3": 16.4, "largest_move_of_the_host_A": 0.08, "guest_Bader_charge_e": 1.2, "segregation_energy_eV": 0.12}}], "lowest_form": {"segregation_energy_eV": {"r²SCAN": -0.06, "PBEsol": -0.02, "RPBE": -0.04}, "agreement": "In r²SCAN the boundary binds the guest. In PBEsol and RPBE the value is within 0.05 eV of zero. They span 0.04 eV, or 67% of the largest."}, "cohesion": {"method": "The cell is parted at the weakest cut that was found for the clean boundary (others may be as weak) by 13 Å of vacuum, with a dipole correction, and relaxed. The change in the work of separation is the guest's energy on the faces less that in its lowest form at the boundary (Rice and Wang's measure), so a positive one strengthens it and a negative one embrittles it. This is ideal brittle parting, with no plasticity, and it matters only as far as the guest gathers there. r²SCAN relaxed 3 of the potential's forms on the faces.", "lab_check": "This sort passed its lab check, of the sign of a guest's effect on cohesion in metals. Most of those measurements are loose, and the size of the change is unchecked.", "with_the_guest_in_its_lowest_form_on_or_just_under_either_face": {"form": "in place of Mo, 0.3 Å beyond the outermost plane of a face", "r²SCAN": {"site_without_the_guest": {"neighbours": "8 Mo at a mean 2.80 Å"}, "guest_off_that_site_A": 0.32, "guest_to_neighbours_A": {"Mo": [2.8, 2.83, 2.85, 2.85, 2.85, 3.15, 3.15, 3.27]}, "largest_move_of_the_host_A": 0.08, "guest_Bader_charge_e": 0.96, "change_in_work_function_eV": -0.3, "segregation_energy_eV": -1.02}, "change_in_work_of_separation_eV_per_guest": {"r²SCAN": -0.96, "PBEsol": -0.99, "RPBE": -0.84}, "at_this_coverage": {"r²SCAN": {"J_m2": -0.21, "percent_of_the_clean_work": -3.7}}, "agreement": "The methods agree on the sign. In r²SCAN, PBEsol and RPBE it lowers the work of separation of the boundary. They span 0.15 eV, or 15% of the largest."}, "with_the_guest_left_where_that_cut_finds_it": "the same form"}, "structure": {"about": "The lowest form at the boundary, relaxed in r²SCAN, in Å, from the guest outwards. The boundary is normal to z.", "cell": [[8.912, 0.0, 0.0], [4.456, 8.186, 0.0], [0.0, 0.0, 25.87]], "atoms": "Zr 0.00 0.00 0.00; Mo 0.00 -2.79 0.00; Mo 0.00 -0.90 -2.66; Mo 0.00 -0.90 2.66; Mo 0.00 2.82 0.00; Mo 2.27 0.96 1.39; Mo -2.27 0.96 1.39; Mo -2.27 0.97 -1.39; Mo 2.27 0.97 -1.39; Mo -2.23 -1.80 -1.37; Mo 2.23 -1.80 -1.37; Mo 2.23 -1.80 1.37; Mo -2.23 -1.80 1.37; Mo 0.00 1.84 2.63; Mo 0.00 1.85 -2.63; Mo 4.45 0.01 0.00; Mo 0.00 -3.63 -2.62; Mo 0.00 -3.63 2.62; Mo 2.22 3.67 1.37; Mo -2.22 3.67 1.37; Mo -2.23 0.04 3.91; Mo -2.23 0.04 -3.91; Mo 2.24 0.04 3.91; Mo -2.22 3.68 -1.37; Mo 2.22 3.68 -1.37; Mo 2.24 0.04 -3.91; Mo -4.46 -2.70 0.00; Mo 4.45 2.75 0.00; Mo -2.23 -2.69 -3.91; Mo -4.45 -0.90 -2.63; Mo -2.23 -2.70 3.91; Mo -4.45 -0.90 2.63; Mo 2.24 -2.69 -3.91; Mo 2.24 -2.70 3.91; Mo 0.01 0.95 5.20; Mo 0.01 0.95 -5.20; Mo -2.22 2.77 3.92; Mo -2.22 2.78 -3.92; Mo 2.23 2.77 3.92; Mo 2.23 2.78 -3.92; Mo 0.01 -1.78 5.18; Mo 0.01 -1.78 -5.18; Mo 4.46 1.84 2.61; Mo 4.46 1.84 -2.61; Mo -4.45 -3.61 -2.63; Mo -4.45 -3.62 2.63; Mo 0.00 3.67 5.19; Mo 0.01 3.67 -5.19; Mo -2.22 -0.88 6.48; Mo -2.22 -0.87 -6.48; Mo 4.46 0.94 5.19; Mo 2.23 -0.88 6.48; Mo 2.23 -0.88 -6.48; Mo 4.46 0.95 -5.19; Mo -4.45 -1.78 -5.19; Mo -4.45 -1.79 5.19; Mo -2.22 1.85 6.48; Mo -2.22 1.85 -6.48; Mo 2.23 1.85 6.48; Mo 2.23 1.85 -6.48; Mo -2.22 -3.60 -6.48; Mo -2.22 -3.60 6.48; Mo 2.23 -3.60 6.48; Mo 2.23 -3.60 -6.48; Mo 4.46 3.67 5.18; Mo 4.46 3.67 -5.19; Mo 0.01 0.03 7.76; Mo 0.01 0.03 -7.77; Mo 0.01 -2.70 7.77; Mo 0.01 -2.70 -7.77; Mo 0.01 2.76 7.77; Mo 0.01 2.76 -7.77; Mo 4.46 0.03 7.77; Mo 4.46 0.03 -7.77; Mo -4.45 -2.70 7.77; Mo -4.45 -2.70 -7.77; Mo -2.22 0.94 9.04; Mo -2.22 0.94 -9.05; Mo 2.23 0.94 9.04; Mo 2.24 0.94 -9.05; Mo 4.46 2.76 7.77; Mo 4.46 2.76 -7.77; Mo -2.22 -1.79 9.04; Mo -2.22 -1.79 -9.05; Mo 2.23 -1.79 9.04; Mo 2.24 -1.79 -9.05; Mo -2.22 3.66 9.04; Mo 2.23 3.66 9.04; Mo -2.22 3.66 -9.05; Mo 2.23 3.66 -9.05; Mo 0.01 -0.87 10.33; Mo 0.01 -0.87 -10.33; Mo 0.01 1.86 10.33; Mo 0.01 1.86 -10.33; Mo 0.01 -3.60 10.33; Mo 0.01 -3.59 -10.33; Mo -4.45 -0.87 10.33; Mo -4.45 -0.87 -10.33; Mo 4.46 1.86 10.33; Mo 4.46 1.86 -10.33; Mo -2.22 0.03 11.58; Mo -2.22 0.03 -11.58; Mo 2.24 0.03 11.58; Mo 2.24 0.03 -11.58; Mo -4.45 -3.60 10.33; Mo -4.45 -3.59 -10.33; Mo -2.22 -2.69 11.58; Mo -2.22 -2.69 -11.58; Mo 2.24 -2.69 11.58; Mo 2.24 -2.69 -11.58; Mo -2.22 2.76 11.58; Mo -2.22 2.76 -11.58; Mo 2.24 2.76 11.58; Mo 2.24 2.76 -11.58; Mo 0.01 0.96 12.93; Mo 0.01 -1.77 12.93; Mo 0.01 3.69 12.93; Mo 4.47 0.96 12.93; Mo -4.45 -1.77 12.93; Mo 4.47 3.69 12.93"}, "run_times": ["relaxations with the learned potential PET-MAD, which propose the guest's sites, 3 runs (120 to 128 atoms): 69 to 277 s each on 16 vCPUs (AMD EPYC, Intel Xeon).", "r²SCAN relaxation, 9 runs (120 to 129 atoms): 177 to 1,469 s each on 8 vCPUs (AMD EPYC, Intel Xeon).", "r²SCAN single point, with a search for lower electronic states, in the DFT code, 6 runs (120 to 128 atoms): 340 to 1,577 s each on 16 vCPUs (AMD EPYC, Intel Xeon).", "PBEsol stresses of the perfect crystal, for its lattice, in the DFT code (1 atoms): 5 s on 16 vCPUs (AMD EPYC).", "PBEsol single point, with a search for lower electronic states, in the DFT code, 3 runs (120 to 128 atoms): 144 to 227 s each on 16 vCPUs (AMD EPYC).", "RPBE stresses of the perfect crystal, for its lattice, in the DFT code (1 atoms): 4 s on 16 vCPUs (AMD EPYC).", "RPBE single point, with a search for lower electronic states, in the DFT code, 3 runs (120 to 128 atoms): 100 to 302 s each on 16 vCPUs (AMD EPYC, Intel Xeon).", "PBEsol single point, with a search for lower electronic states, in the DFT code, 2 runs (120 atoms): 20 to 28 s each on one H100.", "RPBE single point, with a search for lower electronic states, in the DFT code, 2 runs (120 atoms): 21 to 39 s each on one H100.", "r²SCAN relaxation, in which at least one calculation stopped for want of memory, 5 runs: 344 to 968 s each on 8 vCPUs (AMD EPYC, Intel Xeon).", "r²SCAN relaxation (120 atoms): 177 s on 16 vCPUs (AMD EPYC).", "r²SCAN relaxation, 4 runs (120 to 121 atoms): 16 to 23 s each on one H100.", "r²SCAN single point, with a search for lower electronic states, in the DFT code (120 atoms): 69 s on one H200.", "r²SCAN single point, with a search for lower electronic states, in the DFT code (120 atoms): 108 s on one H100.", "PBEsol single point, with a search for lower electronic states, in the DFT code (120 atoms): 33 s on one H200.", "RPBE single point, with a search for lower electronic states, in the DFT code (120 atoms): 29 s on one H200."]}